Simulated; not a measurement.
{"formula": "EuTh4As5", "space_group": "C2/m", "property": "Bader charges", "method": {"name": "r²SCAN+rVV10, with Bader's analysis of the density", "program": "our DFT code", "known_error": "In our tests on over 100 crystals, our DFT code's and VASP's mean charges of an element differed by 0.01 e in the median, and by about 0.3 e at most, in perchlorates, where our DFT code's match a calculation with all the electrons."}, "notes": ["Sites are numbered by element in the order of the structure's list, and are given only where an element's atoms differ by 0.05 e or more.", "A Bader charge is not an oxidation state: in a salt it's usually smaller, and in an alloy it also counts how the atoms share the space.", "Our own script averages the atoms' charges, and gives any maximum of the density on a bond between two like atoms of a non-metal or metalloid to those atoms.", "Electrons between the atoms, as in an electride, count as an atom's unless the density has a maximum there.", "The values leave out spin–orbit coupling.", "The remaining notes are on the crystal's structure and ground state.", "r²SCAN puts Eu's filled 4f levels too high, which narrows the gap of a compound of divalent Eu or closes it, and its volume can be 5% too small."], "caution": "The crystal's structure or ground state is in some doubt; see the notes after the results.", "structure": {"cell": {"a": 14.081, "b": 4.251, "c": 10.414, "beta": 119.55}, "sites": [["Eu", "2a", 0, 0, 0], ["Th", "4i", 0.2015, 0, 0.8003], ["Th", "4i", 0.4016, 0, 0.6019], ["As", "2c", 0, 0, 0.5], ["As", "4i", 0.2005, 0, 0.302], ["As", "4i", 0.3974, 0, 0.1009]], "relaxed_in": "r²SCAN+rVV10", "starting_structure": "a guess, made by putting other elements into another crystal's structure, and relaxing or resizing it with learned potentials"}, "values": {"mean_charges_e": {"Eu": 1.38, "Th": 1.87, "As": -1.77}, "charges_of_unlike_sites_e": {"As1": -1.82, "As2": -1.78, "As3": -1.75}, "mean_basin_volumes_Å3": {"Eu": 19.9, "Th": 23.7, "As": 31.3}}, "ground_state": {"method": "r²SCAN+rVV10", "program": "our DFT code", "energy_above_hull_meV_per_atom": 3, "magnetic_order": "antiferromagnetic", "kind_of_order_is_decided_in_this_method": false}, "notes_on_the_results": {"notes": ["The remaining notes are on the crystal's structure and ground state.", "The magnetic order is undecided, since the lowest states are too close to rank with confidence.", "r²SCAN+rVV10 can choose the wrong magnetic order in a metal."]}, "run_times": {"this_property": ["Our DFT code, r²SCAN+rVV10 single point with Bader charges (20 atoms, 200 k-points, spin-polarised): 4.5 min on 16 vCPUs (Intel Xeon)."]}}